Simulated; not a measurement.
{"formula": "La2Ni9In", "space_group": "Cmmm", "property": "magnetocrystalline anisotropy and orbital moments", "method": {"name": "r²SCAN with spin–orbit coupling, in the projected form, by second variation, summed by tetrahedra, without the spins' canting", "program": "dft", "known_error": "On 20 ferromagnetic metals in our tests, given their measured structures and orders, it had the measured easy direction for 16 and the anisotropy constant within a factor of two for 10, but another order can reverse its sign. r²SCAN has no unique form for spins that can tilt. On 60 random magnets with small cells, in the DFT code but with smearing, older PAW data and coarser k-meshes, the spin–orbit part in its multicollinear form, which we trust less, differed from the projected form's by a median of 21%, and had the other sign for 6."}, "notes": ["The anisotropy is for 0 K, and includes the dipolar energy. We haven't tested the orbital moments against measurements.", "An element's sites are numbered as they come in the structure."], "caution": "The crystal's structure or ground state is in some doubt; see the notes after the results.", "values": {"anisotropy_constant_MJ_per_m3": 0.091, "anisotropy_energy_meV_per_magnetic_atom": 0.034, "easy_axis": "b", "hard_axis": "a", "direction_is_clear_of_the_k_point_error": true, "spin_magnetisation_T": 0.12, "orbital_moments_μB": {"spins along b": {"La": -0.005, "Ni1": 0.041, "Ni2": 0.028, "Ni3": 0.014, "Ni4": 0.02}, "spins along c": {"La": -0.004, "Ni1": 0.031, "Ni2": 0.027, "Ni3": 0.014, "Ni4": 0.011}}}, "structure": {"cell": {"a": 4.968, "b": 8.901, "c": 8.092}, "sites": [["La", "4k", 0, 0, 0.2277], ["Ni", "2b", 0.5, 0, 0], ["Ni", "4e", 0.25, 0.25, 0], ["Ni", "4f", 0.25, 0.25, 0.5], ["Ni", "8n", 0, 0.3168, 0.2443], ["In", "2c", 0.5, 0, 0.5]], "relaxed_in": "r²SCAN", "starting_structure": "a guess, made by putting other elements into another crystal's structure, and relaxing or resizing it with learned potentials"}, "ground_state": {"method": "r²SCAN", "program": "dft", "energy_above_hull_meV_per_atom": 26, "magnetic_order": "ferromagnetic"}, "notes_on_the_results": {"notes": ["Spin–orbit coupling is added to the collinear state by second variation. In r²SCAN the spin moments within atomic spheres are La −0.05, Ni1 0.48, Ni2 0.38, Ni3 0.18, Ni4 0.21 μB.", "The easiest direction is b. Spins along c cost 0.0339 meV per magnetic atom more, and along a, the hardest, 0.0408. The barrier between the first two is K = 0.091 MJ/m³, to within about 0.014 from the k-points and how they are summed.", "In meV per magnetic atom, the energy along c less that along b is made of +0.0239 from spin–orbit coupling in second variation with smearing, +0.0105 from removing the smearing and −0.0005 from the dipolar fields between the atoms (without a sample's shape). Half the change in each element's spin–orbit energy is La −0.0149, Ni +0.0436, In −0.0049. That splits what two elements cause together equally between them, and would add up to the first part if second order were exact.", "Orbital moments are means over a site's atoms, projected on orthogonalised (Löwdin) atomic orbitals, in second variation, and positive where parallel to the atom's spin.", "The anisotropy field 2|K|/M would be 1.88 T and the hardness 2.78, but no field, magnetic hardness or energy product is given as a value where μ₀M is under 0.2 T.", "The dipolar part is summed over the spin density of the run without spin–orbit coupling. It leaves out each atom's field on itself, taking an atom to be all the points that lie nearest to it. With touching spheres as the atoms, it would be −0.0006 meV per magnetic atom, in place of −0.0005.", "In its projected form, r²SCAN sees the spin density only along the direction that is being tested, so a tilt of the spins away from that direction has no exchange field. Symmetry lets the spins cant when they lie along some of these directions. The projected form leaves out the energy of that canting, which can exceed the whole anisotropy, and reverse its sign.", "The finest k-mesh has 2,048 points. The directions' energies are summed on it by tetrahedra, which have no smearing but converge more slowly with the k-mesh. The density, the spin and orbital moments and the elements' shares have a Gaussian smearing of 0.1 eV. The PAW data and the cutoff, of 528 eV, are the defaults of the DFT code.", "The remaining notes are on the crystal's structure and ground state.", "DFT often gives a metal weak moments that the real one lacks, so this one's may not be real."]}, "run_times": {"this_property": ["r²SCAN single point (12 atoms, 256 k-points, spin-polarised): 32 s on 8 vCPUs (Intel Xeon).", "NumPy and SciPy, dipolar sum over the spin density: 5 s on 8 vCPUs (Intel Xeon).", "r²SCAN single point with force-theorem magnetic anisotropy, continued from the converged state (12 atoms, 256 k-points, 2,048-point k-mesh for the non-self-consistent bands, spin-polarised): 4.5 min on 8 vCPUs (Intel Xeon).", "Together these used 41 vCPU-minutes."]}}